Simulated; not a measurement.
{"formula": "Ti2Mo5", "space_group": "R-3m", "property": "plasma frequency and Fermi velocity", "method": {"name": "r²SCAN", "program": "The DFT code and BoltzTraP2 26.3.1", "known_error": "In our tests on 28 metals, its plasma frequencies missed the measured ones by 13% in the median and were mostly too high, most of all in the magnets Fe and FeSn, at 1.7 and 2.6 times the measured."}, "notes": ["BoltzTraP2 interpolated the bands from 1513 irreducible k-points. The sums over the Fermi surface are at 300 K, without spin–orbit coupling. The plasma frequency is Drude's, unscreened. All electrons are taken to have one mean free path λ, which isn't calculated. Correlations that make electrons heavier are left out."], "structure": {"cell": {"a": 4.44, "c": 19.21}, "sites": [["Ti", "6c", 0, 0, 0.4258], ["Mo", "3a", 0, 0, 0], ["Mo", "6c", 0, 0, 0.1464], ["Mo", "6c", 0, 0, 0.2847]], "relaxed_in": "r²SCAN", "starting_structure": "a guess, made by putting other elements into another crystal's structure, and relaxing or resizing it with learned potentials"}, "values": {"plasma_frequency_eV": 5.23, "rms_fermi_velocity_1e5_m_per_s": 4.68, "resistivity_times_mean_free_path_1e-16_ohm_m2": 9.25, "lowest_plasma_frequency_eV": 5.06, "highest_plasma_frequency_eV": 5.57, "resistivity_times_mean_free_path_along_best_axis_1e-16_ohm_m2": 8.29, "resistivity_times_mean_free_path_along_worst_axis_1e-16_ohm_m2": 9.81}, "ground_state": {"method": "r²SCAN", "program": "dft", "energy_above_hull_meV_per_atom": 17, "magnetic_order": "none"}, "notes_on_the_results": {"notes": ["The plasma frequency is 5.06 eV in the ab plane and 5.57 along c, with a root mean square of 5.23. On their own k-mesh, these sums have 0.75 states per eV and atom at the Fermi level.", "The resistivity times λ is 9.81 × 10⁻¹⁶ Ω m² in the ab plane and 8.29 along c, with a harmonic mean of 9.25."]}, "run_times": {"this_property": ["r²SCAN single point with band energies, 2 runs (7 atoms, 392 k-points): 13 s (bands at 98 k-points) and 18 s (bands at 213 k-points) on 4 vCPUs (AMD EPYC).", "r²SCAN single point with band energies, 5 runs (7 atoms, 392 k-points): from 9 s (bands at 320 k-points) to 21 s (bands at 1,513 k-points) on 16 vCPUs (AMD EPYC), summing to 61 s.", "BoltzTraP2, band interpolation and Boltzmann transport, 4 runs (7 atoms, 5 bands): from 6 s (213 irreducible k-points) to 15 s (1,513 irreducible k-points) on 4 vCPUs (Intel Xeon), summing to 37 s.", "Together these used 21 vCPU-minutes."]}}